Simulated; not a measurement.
{"series": "The Σ3 (110) twist boundary in diamond crystals", "what_changes": "the crystal", "about": "These values are gathered from the members' own records, and the series may have further members that aren't given here. A pair of members is compared in the methods that have both. The methods disagree on it if two put it in opposite orders, each by more than any stated margin, and it's otherwise too close to tell if one is within that margin. Signs are counted likewise. A percentage is null where the mean size is within the margin. Agreement between methods doesn't show that they're right.", "quantities": [{"quantity": "the boundary's energy, in J/m²", "methods_and_checks": ["DFT at 0 K in the DFT code, on the lowest form that a search with potentials found, but for any that was set aside. r²SCAN relaxed it, and HSE06 and PBEsol are single points, scaled to their own bulk volumes. The parted faces keep the boundary's repeat, with no larger reconstruction, and may keep part of the boundary. A larger repeat or a further search may find a weaker cut. Our energies of semiconductors' boundaries have no lab check, as we found no usable measurement in Si or Ge."], "members": [{"member": "C", "r²SCAN": 4.327, "HSE06": 4.382, "PBEsol": 4.129}, {"member": "Ge", "r²SCAN": 0.646, "HSE06": 0.635, "PBEsol": 0.557}, {"member": "Si", "r²SCAN": 0.727, "HSE06": 0.718, "PBEsol": 0.631}], "agreement": {"margin": 0.02, "all methods": {"on_each_member's_sign": {"agree": 3, "disagree": 0}, "on_each_pair's_order": {"agree": 3, "disagree": 0}}, "HSE06 against r²SCAN": {"on_each_member's_sign": {"agree": 3, "disagree": 0}, "on_each_pair's_order": {"agree": 3, "disagree": 0}, "mean_difference": 0.0117, "mean_absolute_difference_as_percent_of_the_mean_size": 1.3, "mean_absolute_difference_in_changes_between_members_as_percent_of_their_mean_size": 1.8}, "PBEsol against r²SCAN": {"on_each_member's_sign": {"agree": 3, "disagree": 0}, "on_each_pair's_order": {"agree": 3, "disagree": 0}, "mean_difference": -0.128, "mean_absolute_difference_as_percent_of_the_mean_size": 6.7, "mean_absolute_difference_in_changes_between_members_as_percent_of_their_mean_size": 3.0}}}, {"quantity": "the work of separation, in J/m²", "methods_and_checks": ["DFT at 0 K in the DFT code, on the lowest form that a search with potentials found, but for any that was set aside. r²SCAN relaxed it, and HSE06 and PBEsol are single points, scaled to their own bulk volumes. The parted faces keep the boundary's repeat, with no larger reconstruction, and may keep part of the boundary. A larger repeat or a further search may find a weaker cut. Our energies of semiconductors' boundaries have no lab check, as we found no usable measurement in Si or Ge."], "members": [{"member": "C", "r²SCAN": 6.31, "HSE06": 7.08, "PBEsol": 7.17}, {"member": "Ge", "r²SCAN": 1.83, "HSE06": 1.77, "PBEsol": 1.67}, {"member": "Si", "r²SCAN": 2.72, "HSE06": 2.76, "PBEsol": 2.59}], "agreement": {"margin": 0.04, "all methods": {"on_each_member's_sign": {"agree": 3, "disagree": 0}, "on_each_pair's_order": {"agree": 3, "disagree": 0}}, "HSE06 against r²SCAN": {"on_each_member's_sign": {"agree": 3, "disagree": 0}, "on_each_pair's_order": {"agree": 3, "disagree": 0}, "mean_difference": 0.25, "mean_absolute_difference_as_percent_of_the_mean_size": 8.0, "mean_absolute_difference_in_changes_between_members_as_percent_of_their_mean_size": 18.5}, "PBEsol against r²SCAN": {"on_each_member's_sign": {"agree": 3, "disagree": 0}, "on_each_pair's_order": {"agree": 3, "disagree": 0}, "mean_difference": 0.19, "mean_absolute_difference_as_percent_of_the_mean_size": 10.6, "mean_absolute_difference_in_changes_between_members_as_percent_of_their_mean_size": 22.8}}}, {"quantity": "the excess volume, in Å³/Å²", "methods_and_checks": ["DFT at 0 K in the DFT code, on the lowest form that a search with potentials found, but for any that was set aside. r²SCAN relaxed it, and HSE06 and PBEsol are single points, scaled to their own bulk volumes. The parted faces keep the boundary's repeat, with no larger reconstruction, and may keep part of the boundary. A larger repeat or a further search may find a weaker cut. Our energies of semiconductors' boundaries have no lab check, as we found no usable measurement in Si or Ge."], "members": [{"member": "C", "r²SCAN": 0.1}, {"member": "Ge", "r²SCAN": 0.15}, {"member": "Si", "r²SCAN": 0.11}]}]}